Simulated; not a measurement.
{"formula": "LiBaIn", "space_group": "I4/mmm", "property": "Bader charges", "method": {"name": "r²SCAN, with Bader's analysis of the density", "program": "our DFT code", "known_error": "In our tests on over 100 crystals, our DFT code's and VASP's mean charges of an element differed by 0.01 e in the median, and by about 0.3 e at most, in perchlorates, where our DFT code's match a calculation with all the electrons."}, "notes": ["A Bader charge is not an oxidation state: in a salt it's usually smaller, and in an alloy it also counts how the atoms share the space.", "Our own script averages the atoms' charges, and gives any maximum of the density on a bond between two like atoms of a non-metal or metalloid to those atoms.", "Electrons between the atoms, as in an electride, count as an atom's unless the density has a maximum there."], "caution": "The crystal's structure or ground state is in some doubt; see the notes after the results.", "structure": {"cell": {"a": 5.085, "c": 15.594}, "sites": [["Li", "4c", 0, 0.5, 0], ["Ba", "4e", 0, 0, 0.171], ["In", "4e", 0, 0, 0.4059]], "relaxed_in": "r²SCAN", "starting_structure": "a guess, made by putting other elements into another crystal's structure, and relaxing or resizing it with learned potentials"}, "values": {"mean_charges_e": {"Li": 0.84, "Ba": 1.11, "In": -1.96}, "mean_basin_volumes_Å3": {"Li": 4.5, "Ba": 36.2, "In": 60.1}}, "ground_state": {"method": "r²SCAN", "program": "our DFT code", "energy_above_hull_meV_per_atom": 0, "magnetic_order": "none"}, "notes_on_the_results": {"notes": ["The remaining notes are on the crystal's structure and ground state.", "Learned potentials relaxed some other structures of this formula and put them higher, and DFT didn't calculate them, so one may still be lower."]}, "run_times": {"this_property": ["Our DFT code, r²SCAN single point with Bader charges (6 atoms, 512 k-points): 27 s on 4 vCPUs (Intel Xeon)."]}}